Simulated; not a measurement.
{"property": "nucleation of a metal on a surface: a small cluster, flat against heaped", "metal": "W", "atoms": 2, "substrate": "Cu(111)", "series": ["W clusters on Cu(111), by the number of atoms", "Clusters of 2 atoms on Cu(111), by the metal", "Clusters of 2 W atoms, by the substrate"], "slab": "The slab was cut from the bulk crystal, and its lowest 32 atoms are held. Its cell has 64 atoms.", "method": "Plane-wave PAW DFT, with a dipole correction, a 3×3 k-mesh and 0.15 eV of Gaussian smearing, from which the energies are extrapolated to none. r²SCAN+rVV10 (cutoff 450 eV) chose the structures. RPBE (420 eV) and PBEsol (420 eV) relaxed those again wherever they give a value, with no wider search. Each of these has its own lattice constant. In the DFT code each final energy had a search for lower electronic states with collinear spins, which doesn't try every magnetic order. There is no spin–orbit, zero-point or thermal term, and no vibrations were calculated. The free atom is in each method's lowest state, which needn't be the real atom's.", "search": "The learned potentials PET-MAD-S v1.6.0 and PET-OMat-S v1.0.0 (with D3) relaxed 200 random, grown and altered starts, and any that split or came within 4.3 Å of its periodic image was dropped. r²SCAN+rVV10 at 450 eV on a 2×2 k-mesh shifted off Γ began to relax 2 of their low structures, and went on with 1, of which 1 had the full settings. A potential also chose some of the relaxations' steps, but every structure here ends on DFT's own forces (at most 0.06 eV/Å, or 0.08 in the other relaxed methods).", "definitions": "A cluster is heaped if an atom sits on top of others, or stands over 1.2 Å above one and clearly further from the slab, so an upright one counts. Any other is called flat, and can be tilted, puckered or even three-dimensional. Either may be a saddle. One under which a bond of the slab has parted counts apart, as reacted. Reactions, alloying and defects weren't searched for. But for their difference, the energies are of the lower of flat and heaped, and a positive binding is a gain.", "known_errors": "This method missed our own marks against measurements. In r²SCAN+rVV10, dimers' binding on metals had a median error of 47% (0.09 eV; always guessing the measured median gives 34%), too strong in 6 of 14, with the right sign in 10 of 11 changes over 0.1 eV. Lone atoms' binding, nearly all on metals, had a median error of 26% (0.53 eV; always guessing the measured median gives 15%), too strong in 21 of 26, with the right sign in 48 of 62 changes over 0.1 eV. Whether the flat cluster of six is the lower gave the observed wetting in 50 of 59 pairs, and wrongly said 'wets' in 9 and 'does not wet' in 0, while guessing that metals alone are wetted gets 50. No nitride, silica or passivated face was among these. A search of twice the effort from another seed, on 25 random pairs of this sort, ended over 0.1 eV lower for 8 of 129 structures and as much higher for 1 (by at most 1.2 eV, or 11% of that one's binding against free atoms). It found 6 forms that the first hadn't, and missed 3. With a denser mesh (and a metal one layer thicker) or a wider sheet, the binding per atom of 12 clusters of four against free atoms moved by at most 0.09 eV (2%). Heaped less flat moved by at most 0.11 eV (10% of its mean size), but for one case whose new search missed the lowest heap, by 2.0 eV.", "energies_eV": {"binding per atom, against lone adatoms": {"r²SCAN+rVV10": 1.47, "RPBE": 1.59, "PBEsol": 1.92}, "binding of the last atom, against a lone adatom": {"r²SCAN+rVV10": 2.94, "RPBE": 3.18, "PBEsol": 3.84}, "energy per atom over the bulk metal": {"r²SCAN+rVV10": 3.74, "RPBE": 3.44, "PBEsol": 3.65}, "binding per atom, against free atoms": {"r²SCAN+rVV10": 4.61, "RPBE": 4.21, "PBEsol": 5.49}}, "agreement_on_the_sign": {"binding per atom, against lone adatoms": "all 3 methods agree"}, "forms_not_found": {"heaped": "The potentials' search gave no heaped structure, so DFT tried none."}, "structures_in_r²SCAN+rVV10": {"surface_cell_ang": [[10.07, 0.0], [5.04, 8.72]], "flat": {"shape": "a line", "raised_atoms": 0, "distances_between_neighbours_ang": [2.17], "each_atom's_nearest_in_the_slab_ang": ["Cu 2.49, Cu 2.50, Cu 2.75, Cu 2.85", "Cu 2.49, Cu 2.51, Cu 2.71"], "heights_over_the_clean_slab's_highest_atom_but_H_ang": [1.98, 1.99], "largest_move_of_a_slab_atom_but_H_ang": 0.27, "bader_charge_e": 0.43, "atoms'_Hirshfeld_moments_muB": [1.0, -1.0], "moment_of_the_cell_muB": 0.0, "work_function_eV": 4.02, "binding_within_the_cluster_lifted_off_and_frozen_eV": 3.75, "binding_of_that_frozen_cluster_to_the_slab_eV": 5.47, "distance_to_its_periodic_image_ang": 8.2, "atoms_from_its_middle_ang": ["W -0.95 0.51 0.00", "W 0.95 -0.51 0.00"], "nearest_slab_atoms_ang": ["Cu -1.62 1.71 -2.07", "Cu 2.31 -0.57 -2.08", "Cu -0.35 -0.65 -2.13", "Cu 0.91 1.57 -1.73", "Cu -2.81 -0.52 -1.90", "Cu 0.97 -2.70 -1.89"]}}, "lone_adatom": {"binding_against_the_free_atom_eV": {"r²SCAN+rVV10": 3.14, "RPBE": 2.62, "PBEsol": 3.57}, "in_r²SCAN+rVV10": {"each_atom's_nearest_in_the_slab_ang": ["Cu 2.48, Cu 2.49, Cu 2.50"], "heights_over_the_clean_slab's_highest_atom_but_H_ang": [1.95], "largest_move_of_a_slab_atom_but_H_ang": 0.07, "bader_charge_e": 0.27, "atoms'_Hirshfeld_moments_muB": [3.8], "moment_of_the_cell_muB": 4.7, "work_function_eV": 4.27}}, "free_atom's_unpaired_electrons": {"r²SCAN+rVV10": 6.0, "RPBE": 6.0, "PBEsol": 6.0}, "bulk_metal_cohesive_energy_eV": {"r²SCAN+rVV10": 8.35, "RPBE": 7.65, "PBEsol": 9.14}, "clean_slab_in_r²SCAN+rVV10": {"work_function_eV": 4.93}, "run_times": ["search for a cluster's structures on the learned potential PET-MAD-S v1.6.0, 2 runs (65 to 66 atoms): 127 to 287 s each on 8 vCPUs (AMD EPYC, Intel Xeon).", "search for a cluster's structures on the learned potential PET-OMat-S v1.0.0, 2 runs (65 to 66 atoms): 55 to 290 s each on 8 vCPUs (AMD EPYC, Intel Xeon).", "r²SCAN+rVV10 points of a first look at a cluster (first steps chosen on PET-MAD-S v1.6.0, corrected to them), in the DFT code, 2 runs (65 to 66 atoms): 174 to 189 s each on 8 vCPUs (AMD EPYC).", "r²SCAN+rVV10 points of a first look at a cluster (first steps chosen on PET-OMat-S v1.0.0, corrected to them), in the DFT code, 3 runs (65 to 66 atoms): 130 to 237 s each on 8 vCPUs (AMD EPYC).", "r²SCAN+rVV10 points that relax a cluster, with the search for lower states (first steps chosen on PET-OMat-S v1.0.0, corrected to them), in the DFT code, 3 runs (65 to 66 atoms): 398 to 460 s each on 16 vCPUs (AMD EPYC).", "RPBE points that relax a cluster, with the search for lower states (first steps chosen on PET-OMat-S v1.0.0, corrected to them), in the DFT code, 2 runs (65 to 66 atoms): 171 to 336 s each on 16 vCPUs (AMD EPYC).", "PBEsol points that relax a cluster, with the search for lower states (first steps chosen on PET-OMat-S v1.0.0, corrected to them), in the DFT code, 2 runs (65 to 66 atoms): 172 to 192 s each on 16 vCPUs (AMD EPYC).", "r²SCAN+rVV10 single points of a cluster lifted off its slab, with the search for lower states, in the DFT code (2 atoms): 95 s on 8 vCPUs (AMD EPYC).", "r²SCAN+rVV10 relaxation of a bulk metal in the DFT code, 2 runs (1 atoms): 8 to 9 s each on 8 vCPUs (AMD EPYC).", "r²SCAN+rVV10 relaxation of a clean slab (64 atoms): 299 s on 16 vCPUs (AMD EPYC).", "test of whether clusters break a slab's bonds, on the learned potential PET-MAD-S v1.6.0 (68 atoms): 161 s on 4 vCPUs (AMD EPYC).", "test of whether clusters break a slab's bonds, on the learned potential PET-OMat-S v1.0.0 (68 atoms): 94 s on 4 vCPUs (AMD EPYC).", "RPBE relaxation of a bulk metal in the DFT code, 2 runs (1 atoms): 6 to 7 s each on 8 vCPUs (AMD EPYC).", "RPBE relaxation of a clean slab, 2 runs (64 atoms): 15 to 170 s each on 16 vCPUs (AMD EPYC).", "PBEsol relaxation of a bulk metal in the DFT code, 2 runs (1 atoms): 7 to 8 s each on 8 vCPUs (AMD EPYC).", "PBEsol relaxation of a clean slab, 2 runs (64 atoms): 14 to 159 s each on 16 vCPUs (AMD EPYC).", "r²SCAN+rVV10 single point of a clean slab, with the search for lower states, in the DFT code (64 atoms): 285 s on 16 vCPUs (AMD EPYC).", "r²SCAN+rVV10 states of a free atom in the DFT code (1 atoms): 31 s on 8 vCPUs (AMD EPYC).", "RPBE single point of a clean slab, with the search for lower states, in the DFT code (64 atoms): 152 s on 16 vCPUs (AMD EPYC).", "RPBE states of a free atom in the DFT code (1 atoms): 13 s on 8 vCPUs (AMD EPYC).", "PBEsol single point of a clean slab, with the search for lower states, in the DFT code (64 atoms): 147 s on 16 vCPUs (AMD EPYC).", "PBEsol states of a free atom in the DFT code (1 atoms): 13 s on 8 vCPUs (AMD EPYC)."]}